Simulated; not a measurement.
{"material": "amorphous Si₈₆La₁₄ oxynitride with 29% N", "family": "silicate, aluminate and oxynitride glasses", "design": {"Al": 0, "Mg": 0, "Sr": 0, "La": 14, "Y": 0, "Sc": 0, "Ta": 0, "Ti": 0, "nitrogen": 29}, "nominal_atomic_percent": {"Si": 32.02, "La": 5.21, "O": 44.56, "N": 18.2}, "method": "One small cell of this glass, which a learned potential quenched from the melt. r²SCAN in the DFT code relaxed the atoms without spin, in a cell whose volume the potential had set, and HSE06 was run on the result. A gap lies between a cell's highest filled and lowest empty levels at Γ, so tail and defect states count. The formation energy is from the elements' crystals and O₂ and N₂ molecules, with no correction. The quench is many orders of magnitude faster than any real melt's, and the glass has no hydrogen or pores, so a deposited film may be denser or lighter. This composition may crystallise, unmix or lose nitrogen when it is really melted.", "check_against_measurements": "None of these values has been checked against measurements.", "atoms_in_the_cell": {"La": 5, "N": 15, "O": 35, "Si": 25}, "shows_crystalline_order": false, "formation_energy_ev_per_atom": -2.408, "r2scan_gap_ev": 2.47, "hse06_gap_ev": 3.83, "relaxation": {"converged": true, "steps": 8, "energy_change_ev": -0.188, "largest_force_left_ev_per_angstrom": 0.04}, "structure_from_the_learned_potential": {"cubic_cell_side_angstrom": 10.299, "positions_angstrom": {"La": [[4.979, 6.181, 1.635], [0.717, 6.056, 8.045], [4.276, 8.257, 7.965], [8.301, 1.687, 3.279], [7.107, 5.589, 8.556]], "N": [[5.701, 1.191, 7.248], [5.982, 1.235, 10.174], [3.796, 0.438, 9.297], [7.663, 8.252, 2.319], [9.073, 6.18, 3.762], [1.4, 5.353, 3.031], [1.175, 0.44, 3.218], [8.281, 1.469, 8.512], [8.594, 5.009, 6.499], [3.965, 7.048, 5.942], [2.243, 8.184, 3.92], [4.301, 4.498, 3.225], [5.556, 9.203, 1.229], [0.758, 0.543, 8.32], [10.229, 3.169, 9.648]], "O": [[0.248, 7.548, 2.018], [6.671, 8.08, 7.817], [10.204, 2.809, 6.972], [9.508, 4.224, 1.793], [4.721, 3.26, 8.842], [9.737, 3.655, 4.388], [7.872, 9.555, 10.05], [7.563, 4.074, 10.178], [4.638, 2.096, 4.858], [1.778, 8.303, 8.025], [2.497, 4.515, 10.108], [9.446, 5.694, 9.689], [1.718, 2.103, 1.006], [6.813, 7.05, 0.077], [4.25, 9.659, 5.547], [0.265, 6.651, 6.01], [5.097, 8.102, 3.63], [4.712, 5.821, 9.456], [2.938, 7.017, 1.549], [3.086, 1.144, 6.858], [0.941, 9.68, 5.873], [5.155, 4.498, 5.793], [9.462, 8.575, 7.704], [7.805, 10.083, 6.371], [3.712, 0.823, 1.853], [2.285, 2.777, 3.344], [2.574, 4.609, 5.257], [7.98, 2.305, 5.913], [3.162, 5.113, 7.602], [2.234, 2.576, 8.743], [9.732, 8.896, 3.995], [6.718, 3.32, 3.721], [8.461, 1.465, 1.054], [8.022, 7.544, 5.735], [6.589, 0.168, 3.608]], "Si": [[9.199, 7.738, 2.98], [2.418, 1.028, 8.337], [7.424, 1.213, 7.03], [2.658, 4.306, 3.634], [9.123, 3.52, 5.963], [1.558, 3.128, 10.111], [5.08, 1.648, 8.804], [7.682, 0.916, 10.079], [7.106, 8.49, 0.681], [4.691, 0.309, 0.647], [3.774, 4.576, 9.03], [7.962, 8.59, 6.963], [10.037, 4.875, 3.213], [9.132, 4.261, 0.168], [3.773, 5.371, 6.034], [3.812, 8.219, 4.718], [5.272, 3.582, 4.342], [9.954, 1.961, 8.382], [9.067, 6.315, 5.49], [1.734, 7.05, 2.618], [6.212, 9.115, 2.899], [4.455, 0.973, 5.989], [0.998, 9.442, 4.23], [0.63, 9.329, 7.429], [2.223, 1.432, 2.43]]}}, "structure_relaxed_by_dft": {"cubic_cell_side_angstrom": 10.299, "positions_angstrom": {"La": [[5.039, 6.157, 1.72], [0.73, 5.914, 7.868], [4.224, 8.169, 7.993], [8.227, 1.67, 3.258], [7.169, 5.628, 8.574]], "N": [[5.695, 1.192, 7.237], [5.984, 1.227, 10.163], [3.791, 0.436, 9.299], [7.67, 8.281, 2.306], [9.048, 6.197, 3.757], [1.374, 5.339, 3.092], [1.24, 0.399, 3.209], [8.284, 1.466, 8.49], [8.706, 5.045, 6.509], [3.982, 7.034, 5.93], [2.239, 8.157, 3.939], [4.26, 4.54, 3.323], [5.564, 9.197, 1.213], [0.751, 0.53, 8.309], [10.255, 3.142, 9.642]], "O": [[0.267, 7.513, 2.026], [6.619, 8.196, 7.817], [10.187, 2.8, 6.955], [9.501, 4.287, 1.758], [4.722, 3.236, 8.834], [9.7, 3.644, 4.355], [7.895, 9.583, 10.054], [7.602, 4.044, 10.115], [4.637, 2.076, 4.861], [1.745, 8.298, 8.001], [2.53, 4.47, 10.121], [9.484, 5.662, 9.607], [1.747, 2.11, 1.036], [6.87, 7.057, 0.069], [4.242, 9.642, 5.536], [0.233, 6.812, 5.974], [5.095, 8.079, 3.622], [4.774, 5.764, 9.546], [2.978, 6.949, 1.616], [3.083, 1.11, 6.86], [0.913, 9.694, 5.867], [5.162, 4.471, 5.833], [9.389, 8.649, 7.678], [7.779, 10.131, 6.289], [3.762, 0.856, 1.865], [2.3, 2.762, 3.399], [2.535, 4.608, 5.345], [7.931, 2.369, 5.924], [3.236, 5.184, 7.654], [2.245, 2.556, 8.728], [9.733, 8.904, 3.98], [6.689, 3.353, 3.707], [8.452, 1.492, 1.047], [7.948, 7.542, 5.758], [6.513, 0.166, 3.605]], "Si": [[9.209, 7.753, 2.963], [2.408, 1.002, 8.335], [7.413, 1.237, 7.009], [2.618, 4.302, 3.705], [9.123, 3.535, 5.94], [1.589, 3.091, 10.116], [5.068, 1.619, 8.795], [7.69, 0.929, 10.075], [7.116, 8.51, 0.665], [4.701, 0.312, 0.651], [3.81, 4.563, 9.066], [7.906, 8.649, 6.936], [10.009, 4.881, 3.205], [9.16, 4.263, 0.132], [3.792, 5.36, 6.051], [3.811, 8.213, 4.707], [5.257, 3.578, 4.368], [9.962, 1.953, 8.368], [9.054, 6.376, 5.477], [1.746, 7.022, 2.649], [6.194, 9.103, 2.886], [4.448, 0.947, 5.985], [1.009, 9.434, 4.23], [0.59, 9.312, 7.41], [2.256, 1.43, 2.458]]}}, "run_times": ["a learned potential's quench at 7 K/ps in LAMMPS, 4 melts to a run, 4 runs (400 to 403 atoms): 3,298 to 3,952 s each on 4 vCPUs (Intel Xeon).", "a learned potential's quench of 6 small cells in LAMMPS (78 atoms): 252 s on 4 vCPUs (AMD EPYC).", "r²SCAN relaxation, 6 runs (78 to 80 atoms): 26 to 116 s each on 16 vCPUs (Intel Xeon).", "r²SCAN single point, 6 runs (78 to 80 atoms): 10 to 14 s each on 16 vCPUs (Intel Xeon).", "HSE06 single point, 6 runs (78 to 80 atoms): 22 to 34 s each on 16 vCPUs (Intel Xeon)."]}